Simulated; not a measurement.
{"series": "Paramagnetic pairs with Si on a site of Ga in β-Ga₂O₃, at the charge 0", "what_changes": "its partner (a small v is a vacancy)", "about": "These values are gathered from the members' own records, and the series may have further members that aren't given here. A pair of members is compared in the methods that have both. The methods disagree on it if two put it in opposite orders, each by more than any stated margin, and it's otherwise too close to tell if one is within that margin. Signs are counted likewise. A percentage is null where the mean size is within the margin. Agreement between methods doesn't show that they're right.", "quantities": [{"quantity": "the principal hyperfine coupling of ⁶⁹Ga, for the shell and along the axis where it's largest in HSE06, in MHz", "methods_and_checks": ["These are calculated by DFT in VASP, in HSE06, a dielectric-dependent PBE0, r²SCAN and PBEsol, all at HSE06's static structure, with no spin–orbit coupling. Even in the hybrids, a small isotropic part can be off by tens of per cent or more for that reason, as each record's tests on radicals show. Each cell has one k-point. For the same spin density a coupling goes as 1/S. Against measured couplings, HSE06's median error in size was 7% for nuclei other than transition-metal guests' own, which passed our check, and 39% for those, which missed it: d³ and d⁵ ions were too small, and the d⁷ and d⁸ ions of Co, Ni and Cu too large."], "members": [{"member": "C_O, S = 1/2", "note": "on site 1 of Ga's 2 kinds (4 O at a mean 1.84 Å in the crystal) and site 3 of O's 3 kinds (3 Ga at a mean 1.87 Å in the crystal)", "HSE06": -204.0, "DD-PBE0": -205.0, "r²SCAN": -220.0, "PBEsol": -184.0}, {"member": "Li_Ga, S = 1/2", "note": "on site 1 of Ga's 2 kinds (4 O at a mean 1.84 Å in the crystal) and site 1 of Ga's 2 kinds (4 O at a mean 1.84 Å in the crystal)", "HSE06": -85.6, "DD-PBE0": -85.4, "r²SCAN": -86.2, "PBEsol": -74.3}, {"member": "O_i, S = 1/2", "note": "on site 1 of Ga's 2 kinds (4 O at a mean 1.84 Å in the crystal); never the lowest charge", "HSE06": -39.9, "DD-PBE0": -40.8, "r²SCAN": -33.1, "PBEsol": -21.9}], "agreement": {"margin": 1.0, "all methods": {"on_each_member's_sign": {"agree": 3, "disagree": 0}, "on_each_pair's_order": {"agree": 3, "disagree": 0}}, "DD-PBE0 against HSE06": {"on_each_member's_sign": {"agree": 3, "disagree": 0}, "on_each_pair's_order": {"agree": 3, "disagree": 0}, "mean_difference": -0.567, "mean_absolute_difference_as_percent_of_the_mean_size": 0.6, "mean_absolute_difference_in_changes_between_members_as_percent_of_their_mean_size": 0.7}, "r²SCAN against HSE06": {"on_each_member's_sign": {"agree": 3, "disagree": 0}, "on_each_pair's_order": {"agree": 3, "disagree": 0}, "mean_difference": -3.27, "mean_absolute_difference_as_percent_of_the_mean_size": 7.1, "mean_absolute_difference_in_changes_between_members_as_percent_of_their_mean_size": 13.9}, "PBEsol against HSE06": {"on_each_member's_sign": {"agree": 3, "disagree": 0}, "on_each_pair's_order": {"agree": 3, "disagree": 0}, "mean_difference": 16.4, "mean_absolute_difference_as_percent_of_the_mean_size": 15.0, "mean_absolute_difference_in_changes_between_members_as_percent_of_their_mean_size": 5.3}}}, {"quantity": "the principal hyperfine coupling of ¹⁷O, for the shell and along the axis where it's largest in HSE06, in MHz", "methods_and_checks": ["These are calculated by DFT in VASP, in HSE06, a dielectric-dependent PBE0, r²SCAN and PBEsol, all at HSE06's static structure, with no spin–orbit coupling. Even in the hybrids, a small isotropic part can be off by tens of per cent or more for that reason, as each record's tests on radicals show. Each cell has one k-point. For the same spin density a coupling goes as 1/S. Against measured couplings, HSE06's median error in size was 7% for nuclei other than transition-metal guests' own, which passed our check, and 39% for those, which missed it: d³ and d⁵ ions were too small, and the d⁷ and d⁸ ions of Co, Ni and Cu too large."], "members": [{"member": "C_O, S = 1/2", "note": "on site 1 of Ga's 2 kinds (4 O at a mean 1.84 Å in the crystal) and site 3 of O's 3 kinds (3 Ga at a mean 1.87 Å in the crystal)", "HSE06": -40.9, "DD-PBE0": -40.9, "r²SCAN": -44.6, "PBEsol": -43.3}, {"member": "Li_Ga, S = 1/2", "note": "on site 1 of Ga's 2 kinds (4 O at a mean 1.84 Å in the crystal) and site 1 of Ga's 2 kinds (4 O at a mean 1.84 Å in the crystal)", "HSE06": -313.0, "DD-PBE0": -317.0, "r²SCAN": -328.0, "PBEsol": -212.0}, {"member": "O_i, S = 1/2", "note": "on site 1 of Ga's 2 kinds (4 O at a mean 1.84 Å in the crystal); never the lowest charge", "HSE06": -267.0, "DD-PBE0": -269.0, "r²SCAN": -297.0, "PBEsol": -217.0}], "agreement": {"margin": 1.0, "all methods": {"on_each_member's_sign": {"agree": 3, "disagree": 0}, "on_each_pair's_order": {"agree": 2, "disagree": 1}}, "DD-PBE0 against HSE06": {"on_each_member's_sign": {"agree": 3, "disagree": 0}, "on_each_pair's_order": {"agree": 3, "disagree": 0}, "mean_difference": -2.0, "mean_absolute_difference_as_percent_of_the_mean_size": 1.0, "mean_absolute_difference_in_changes_between_members_as_percent_of_their_mean_size": 1.5}, "r²SCAN against HSE06": {"on_each_member's_sign": {"agree": 3, "disagree": 0}, "on_each_pair's_order": {"agree": 3, "disagree": 0}, "mean_difference": -16.2, "mean_absolute_difference_as_percent_of_the_mean_size": 7.8, "mean_absolute_difference_in_changes_between_members_as_percent_of_their_mean_size": 9.7}, "PBEsol against HSE06": {"on_each_member's_sign": {"agree": 3, "disagree": 0}, "on_each_pair's_order": {"agree": 2, "disagree": 1}, "mean_difference": 49.5, "mean_absolute_difference_as_percent_of_the_mean_size": 24.7, "mean_absolute_difference_in_changes_between_members_as_percent_of_their_mean_size": 38.0}}}]}